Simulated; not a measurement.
{"material": "amorphous Si₅₁Y₃₅Al₁₄ oxide", "family": "silicate, aluminate and oxynitride glasses", "design": {"Al": 14, "Mg": 0, "Sr": 0, "La": 0, "Y": 35, "Sc": 0, "Ta": 0, "Ti": 0, "nitrogen": 0}, "nominal_atomic_percent": {"Si": 18.51, "Y": 12.7, "Al": 5.08, "O": 63.7}, "method": "One small cell of this glass, which a learned potential quenched from the melt. r²SCAN in the DFT code relaxed the atoms without spin, in a cell whose volume the potential had set, and HSE06 was run on the result. A gap lies between a cell's highest filled and lowest empty levels at Γ, so tail and defect states count. The formation energy is from the elements' crystals and O₂ and N₂ molecules, with no correction. The quench is many orders of magnitude faster than any real melt's, and the glass has no hydrogen or pores, so a deposited film may be denser or lighter. This composition may crystallise or unmix when it is really melted.", "check_against_measurements": "None of these values has been checked against measurements.", "atoms_in_the_cell": {"Al": 4, "O": 49, "Si": 14, "Y": 10}, "shows_crystalline_order": false, "formation_energy_ev_per_atom": -3.283, "r2scan_gap_ev": 4.696, "hse06_gap_ev": 5.779, "relaxation": {"converged": true, "steps": 7, "energy_change_ev": -0.101, "largest_force_left_ev_per_angstrom": 0.024}, "structure_from_the_learned_potential": {"cubic_cell_side_angstrom": 10.151, "positions_angstrom": {"Al": [[9.864, 4.366, 2.483], [4.63, 5.932, 9.167], [3.36, 3.575, 0.662], [2.484, 5.541, 3.086]], "O": [[4.299, 2.281, 1.493], [3.048, 4.484, 4.467], [5.225, 5.953, 7.531], [0.809, 0.629, 4.049], [5.628, 9.074, 8.859], [7.724, 0.302, 7.873], [0.71, 5.649, 3.116], [0.404, 8.022, 5.517], [4.584, 1.627, 8.425], [1.82, 2.917, 0.242], [7.494, 7.715, 6.517], [0.556, 0.515, 1.462], [6.214, 3.119, 3.237], [1.783, 2.502, 5.732], [3.168, 4.966, 1.627], [5.918, 5.644, 2.633], [9.336, 6.375, 8.159], [7.814, 7.254, 1.8], [2.767, 9.366, 2.018], [0.39, 2.86, 2.797], [0.992, 4.512, 8.607], [3.179, 6.877, 9.293], [8.343, 8.582, 9.404], [5.432, 8.27, 1.769], [8.577, 1.108, 2.898], [6.004, 6.244, 0.065], [5.578, 7.597, 4.614], [1.345, 5.874, 6.503], [8.357, 4.85, 3.281], [9.22, 4.314, 6.676], [6.827, 0.375, 0.361], [2.623, 0.055, 5.782], [1.269, 8.147, 7.882], [1.135, 8.272, 0.214], [4.128, 3.49, 6.579], [9.513, 2.578, 9.288], [3.091, 6.999, 3.797], [3.989, 2.087, 4.249], [5.724, 9.793, 5.737], [6.544, 3.407, 7.802], [0.063, 8.296, 2.357], [3.23, 7.793, 6.269], [7.896, 8.814, 4.32], [6.497, 5.004, 5.13], [4.311, 4.101, 9.271], [5.422, 0.488, 2.847], [0.022, 0.718, 6.601], [9.849, 4.682, 0.721], [3.042, 9.571, 9.2]], "Si": [[1.207, 9.195, 1.626], [6.204, 6.847, 1.557], [6.66, 8.53, 5.354], [1.664, 7.486, 6.391], [5.011, 2.062, 2.965], [7.107, 9.654, 9.162], [1.277, 0.934, 5.572], [10.146, 1.32, 2.798], [0.164, 5.238, 7.453], [6.764, 4.62, 3.578], [0.473, 3.567, 9.855], [2.283, 8.174, 9.195], [4.938, 3.134, 8.019], [3.204, 3.095, 5.264]], "Y": [[7.281, 5.532, 7.161], [3.872, 8.964, 3.956], [8.597, 2.241, 7.483], [9.258, 8.875, 7.266], [9.354, 7.113, 3.875], [4.553, 0.004, 0.6], [4.251, 9.938, 7.318], [9.39, 6.962, 0.273], [7.42, 9.645, 2.309], [4.386, 5.998, 5.492]]}}, "structure_relaxed_by_dft": {"cubic_cell_side_angstrom": 10.151, "positions_angstrom": {"Al": [[9.866, 4.369, 2.489], [4.61, 5.929, 9.172], [3.356, 3.569, 0.65], [2.481, 5.539, 3.064]], "O": [[4.295, 2.279, 1.48], [3.044, 4.476, 4.445], [5.222, 5.987, 7.543], [0.811, 0.626, 4.028], [5.637, 9.062, 8.863], [7.735, 0.284, 7.876], [0.704, 5.676, 3.098], [0.431, 8.053, 5.532], [4.606, 1.611, 8.423], [1.825, 2.891, 0.227], [7.536, 7.684, 6.48], [0.513, 0.541, 1.457], [6.207, 3.141, 3.209], [1.801, 2.472, 5.712], [3.153, 4.968, 1.599], [5.918, 5.676, 2.658], [9.318, 6.358, 8.173], [7.8, 7.27, 1.777], [2.731, 9.375, 2.032], [0.467, 2.889, 2.79], [1.006, 4.518, 8.616], [3.147, 6.856, 9.33], [8.34, 8.571, 9.399], [5.415, 8.282, 1.815], [8.587, 1.216, 2.945], [5.959, 6.265, 0.089], [5.571, 7.559, 4.627], [1.315, 5.884, 6.505], [8.358, 4.85, 3.287], [9.226, 4.293, 6.7], [6.843, 0.367, 0.35], [2.624, 0.017, 5.754], [1.252, 8.141, 7.908], [1.122, 8.267, 0.243], [4.135, 3.486, 6.561], [9.508, 2.575, 9.281], [3.074, 6.988, 3.809], [3.998, 2.086, 4.228], [5.748, 9.754, 5.753], [6.538, 3.408, 7.785], [0.002, 8.351, 2.356], [3.242, 7.752, 6.338], [7.878, 8.803, 4.293], [6.489, 4.984, 5.134], [4.305, 4.095, 9.258], [5.452, 0.51, 2.834], [0.027, 0.721, 6.577], [9.867, 4.67, 0.721], [3.048, 9.548, 9.213]], "Si": [[1.177, 9.23, 1.636], [6.188, 6.869, 1.572], [6.668, 8.496, 5.338], [1.666, 7.486, 6.422], [5.015, 2.075, 2.945], [7.11, 9.647, 9.164], [1.292, 0.91, 5.55], [0.01, 1.364, 2.806], [0.16, 5.23, 7.467], [6.763, 4.631, 3.574], [0.485, 3.561, 9.844], [2.27, 8.163, 9.22], [4.937, 3.125, 8.011], [3.213, 3.089, 5.242]], "Y": [[7.271, 5.519, 7.158], [3.904, 8.938, 3.92], [8.596, 2.238, 7.47], [9.262, 8.881, 7.28], [9.373, 7.136, 3.897], [4.579, 0.005, 0.583], [4.249, 9.909, 7.308], [9.377, 6.951, 0.288], [7.474, 9.723, 2.313], [4.365, 5.976, 5.497]]}}, "run_times": ["a learned potential's quench at 7 K/ps in LAMMPS, 4 melts to a run, 4 runs (397 to 402 atoms): 2,849 to 4,472 s each on 4 vCPUs (AMD EPYC, Intel Xeon).", "a learned potential's quench of 6 small cells in LAMMPS (80 atoms): 160 s on 4 vCPUs (Intel Xeon).", "r²SCAN relaxation, 6 runs (77 to 80 atoms): 23 to 63 s each on 16 vCPUs (AMD EPYC, Intel Xeon).", "r²SCAN single point, 6 runs (77 to 80 atoms): 6 to 10 s each on 16 vCPUs (AMD EPYC, Intel Xeon).", "HSE06 single point, 6 runs (77 to 80 atoms): 12 to 24 s each on 16 vCPUs (AMD EPYC, Intel Xeon)."]}